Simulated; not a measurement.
{"material": "Fm-3m ThN(100) on Ibam SiSe₂(010)", "family": "metals on semiconductors and insulators", "design": {"substrate": "SiSe2", "film": "ThN", "fit": 1}, "method": "One abrupt interface between two stoichiometric slabs in vacuum, at 0 K, with the film strained to the substrate. Indices are on the axes of each space group's standard setting. Each crystal was relaxed beforehand in r²SCAN+rVV10 in VASP. The learned potential PET-MAD ranked its faces and endings, and with D3 chose the arrangement, and but for magnetic metals and some other magnets set the film's thinning and inner displacements and each slab's far face, which DFT holds as they are. r²SCAN+rVV10 in our DFT code (PAW, 480 eV, dipole correction) relaxed up to 6 Å on each side of the interface, and the same atoms of each slab alone, for up to three pairs of endings. The values are those of the pair with the highest work of separation less the cost of its two cuts, which is the potential's less what the bare slabs gain in DFT. Band edges are those of the unstrained bulk crystals in HSE06, plus any spin–orbit shift from r²SCAN in VASP, lined up by the atoms' potentials in each slab's middle, and followed to the interface along any field there.", "check_against_measurements": {"summary": "The barriers were compared with published measurements on 249 pairs, whatever face was measured and with a pair's two barriers related by its measured gap, and were 0.45 eV off for electrons and 0.53 for holes (root mean square), with the largest misses on wide gaps. Their differences between two substrates under one metal beat predicting none, though for electrons only narrowly without the gaps of over 5 eV, but those between two metals on one substrate didn't: they were 0.44 eV off against 0.38, though 70% of those measured at 0.2 eV or more had the right sign. The works were compared with those of 62 pairs, mostly from liquid drops on ceramics or glass and then raised by 28% (the median by which the solid metals' calculated surface energies exceed their liquids' measured surface tensions), and were 0.76 J/m² too high on average, most of all on nitrides, SiC and diamond, and their differences were worse than predicting none (1.04 against 0.54 J/m²). The dipole is unchecked. Where two metals' barriers were calculated to differ by 0.65 eV or more, the measured difference was typically a third of that, so a ranking of metals is the calculation's, and may not hold in real contacts. The 25 electron barriers that were calculated at 0.6 eV or less, with 1.5 eV or more for holes, were 0.5 eV too low on average. About a fifth of the library was added after this comparison: most of its magnets, ordered alloys and semimetals, every crystal of over 24 atoms, and those with Pr, Nd or a noble gas. Eleven electron barriers with those metals, seven of them Cr's, were then 0.77 eV off, or 0.43 without Cr on BN, which was 2.2 eV too low. Three more were stopped unfinished.", "properties": {"electron barrier": {"bar": "missed, with an error in a change of substrate of 0.63 eV, against a bar of 0.40 and 1.31 for predicting no change", "least_change_taken_as_resolved": "0.65 eV"}, "hole barrier": {"bar": "missed, with an error in a change of substrate of 0.80 eV, against a bar of 0.40 and 1.71 for predicting no change", "least_change_taken_as_resolved": "0.8 eV"}}, "failed": {"a barrier's change between two metals on one substrate": "an error of 0.44 eV, against a bar of 0.40 and 0.38 for predicting no change", "work of separation": "an error in a change of 1.04 J/m², against a bar of 0.45 and 0.54 for predicting no change"}}, "known_limit": "Against measurements of liquid metals on crystals with a gap, this method's works of separation did worse than predicting no change. They are those of ideal, clean faces, and can be many times the measured ones, above all on diamond, SiC and nitrides. Our DFT code often warns that a k-mesh, which is shifted off Γ, lacks the crystal's symmetry. For 107 bulk crystals with that warning, the HSE06 gaps were within 0.1 eV of VASP's. Its effect on the slabs is untested.", "warnings": ["Nothing tests how far the two crystals would react in time, or whether this interface could be grown. Other faces, endings or oxygen contents can give very different values."], "substrate": {"formula": "SiSe2", "space_group": "Ibam", "lattice_lengths_A": [6.008, 9.642, 5.851], "face": "(010)", "cells_in_the_ending": 1, "outer_planes_before_relaxing": "Se₂, Si₂ at 1.2 Å, Se₂ at 2.4 Å", "on_the_relaxed_bare_face": "each element's outermost atom lies at a depth of 0.0 Å for Se and 1.2 Å for Si", "hse06_gap_eV": 2.66, "r2scan_rvv10_gap_without_spin_orbit_coupling_eV": 2.04, "spin_orbit_coupling_included": true, "bare_ionisation_energy_eV": 6.21, "bare_electron_affinity_eV": 3.56}, "film": {"formula": "ThN", "space_group": "Fm-3m", "lattice_lengths_A": [5.16, 5.16, 5.16], "face": "(100)", "cells_in_the_ending": 1, "outer_planes_before_relaxing": "ThN, ThN at 2.6 Å", "on_the_relaxed_bare_face": "each element's outermost atom lies at a depth of 0.0 Å for N and 0.1 Å for Th", "note": "The lattice lengths are the unstrained crystal's, and the bare levels the strained film's.", "bare_work_function_eV": 2.37}, "fit": "5 cells of ThN(100) on 2 of SiSe₂(010), with [031] along [101], in 70.3 Å² and 98 atoms; the film is strained by +4.1% and +1.4% in the plane and −1.6% along its normal", "values": {"electron_barrier_eV": 0.37, "hole_barrier_eV": 2.29, "work_of_separation_J_per_m2": 1.08, "shortest_distance_across_A": 2.95, "interface_dipole_eV": -1.55}, "standard_errors": {}, "definitions": {"electron_barrier_eV": "The substrate's conduction edge less the Fermi level.", "hole_barrier_eV": "The Fermi level less the substrate's valence edge.", "work_of_separation_J_per_m2": "The energy to part the interface into two relaxed slabs, with the film still strained.", "shortest_distance_across_A": "The shortest distance between an atom of the substrate and one of the film.", "interface_dipole_eV": "How far joining raises the film's levels against the substrate's, from where a common vacuum level puts them."}, "search": ["the learned potential PET-MAD, with D3's dispersion, relaxed 32 placings, and has a work of separation of 0.97 J/m² for this one", "SiSe₂ ends, before relaxing and in one cell of its face, in Se₂, Si₂ at 1.2 Å, Se₂ at 2.4 Å", "ThN ends, before relaxing and in one cell of its face, in ThN, ThN at 2.6 Å"], "other_endings": [], "bonding": "shortest distance across 2.95 Å (Th–Se, the film's atom first); contacts within 1.17 times their covalent radii and 0.7 Å of both atoms' shortest: Th–Se 10.0 per nm² at 2.95–3.73 Å, Th–Si 1.4 per nm² at 3.22 Å", "structure": {"cell_A": [[5.851, 6.008, 0.0], [-5.851, 6.008, 0.0], [0.0, 0.0, 43.2]], "symbols": "Se Se Si Si Se Se Se Se Si Si Se Se Se Se Si Si Se Se Se Se Si Si Se Se Se Se Si Si Se Se Se Se Si Si Se Se Se Se Si Si Se Se Se Se Si Si Se Se Th N Th N Th N Th N Th N Th N Th N Th N Th N Th N Th N Th N Th N Th N Th N Th N Th N Th N Th N Th N Th N Th N Th N Th N Th N", "substrate_atoms": 48, "positions_from_the_learned_potential_A": [[-0.0, 4.27, 6.85], [-2.93, 7.78, 6.84], [-1.46, 9.02, 8.07], [1.46, 3.01, 8.06], [-0.0, 1.74, 9.27], [2.92, 4.28, 9.28], [-2.93, 7.29, 11.73], [-0.0, 4.73, 11.73], [-4.39, 6.01, 12.93], [-1.46, 6.01, 12.93], [2.93, 4.73, 14.12], [-0.0, 1.28, 14.12], [-0.0, 4.29, 16.55], [-2.93, 7.73, 16.55], [-1.46, 9.01, 17.75], [1.46, 3.0, 17.75], [0.0, 1.72, 18.94], [2.93, 4.29, 18.94], [-3.06, 7.24, 21.21], [0.22, 5.24, 21.74], [-4.39, 5.84, 22.39], [-1.51, 6.32, 22.62], [3.05, 4.63, 23.89], [0.05, 0.98, 23.86], [-0.0, 10.27, 6.85], [2.92, 7.78, 6.84], [-1.46, 3.01, 8.07], [1.46, 9.02, 8.06], [-0.0, 7.75, 9.27], [-2.93, 4.28, 9.28], [2.93, 7.29, 11.73], [0.0, 10.73, 11.73], [1.46, 6.01, 12.93], [4.39, 6.01, 12.93], [-2.93, 4.73, 14.12], [-0.0, 7.29, 14.12], [0.0, 10.29, 16.55], [2.93, 7.73, 16.55], [-1.46, 3.0, 17.75], [1.46, 9.01, 17.75], [0.0, 7.73, 18.94], [-2.93, 4.29, 18.94], [3.13, 7.34, 21.37], [-0.02, 10.58, 21.26], [1.65, 6.58, 23.09], [4.36, 5.85, 22.46], [-2.86, 4.64, 23.64], [-0.83, 7.83, 24.15], [-3.36, 3.67, 36.36], [3.67, 7.28, 36.3], [3.66, 7.27, 33.89], [-3.36, 3.67, 34.04], [-3.36, 3.67, 31.43], [3.66, 7.27, 31.43], [3.65, 7.2, 28.97], [-3.32, 3.66, 28.93], [-3.27, 3.66, 26.56], [3.51, 7.39, 26.56], [0.15, 2.47, 36.36], [-4.52, 6.07, 36.3], [-4.53, 6.07, 33.89], [0.15, 2.47, 34.04], [0.15, 2.47, 31.43], [-4.53, 6.07, 31.43], [-4.59, 6.06, 29.04], [0.1, 2.5, 28.82], [0.07, 2.65, 26.46], [-4.51, 5.8, 26.65], [1.32, 6.07, 36.36], [2.5, 3.67, 36.3], [2.49, 3.67, 33.89], [1.32, 6.07, 34.04], [1.32, 6.07, 31.43], [2.49, 3.67, 31.43], [2.51, 3.66, 28.93], [1.34, 6.13, 28.72], [1.28, 6.37, 26.24], [2.32, 3.12, 26.62], [-1.02, 10.88, 36.36], [0.16, 8.48, 36.3], [0.15, 8.48, 33.89], [-1.02, 10.88, 34.04], [-1.02, 10.88, 31.43], [0.15, 8.48, 31.43], [0.11, 8.47, 29.0], [-1.03, 10.84, 28.69], [-0.79, 10.82, 26.32], [0.45, 8.65, 26.64], [-2.19, 7.27, 36.36], [-1.01, 4.87, 36.3], [-1.02, 4.87, 33.89], [-2.19, 7.27, 34.04], [-2.19, 7.27, 31.43], [-1.02, 4.87, 31.43], [-0.95, 4.94, 29.0], [-2.22, 7.25, 28.82], [-2.48, 7.09, 26.43], [-0.83, 4.83, 26.58]], "relaxed_positions_A": [[-0.0, 4.27, 6.85], [-2.93, 7.78, 6.84], [-1.46, 9.02, 8.07], [1.46, 3.01, 8.06], [-0.0, 1.74, 9.27], [2.92, 4.28, 9.28], [-2.93, 7.29, 11.73], [0.0, 4.73, 11.73], [-4.39, 6.01, 12.93], [-1.46, 6.01, 12.93], [2.93, 4.73, 14.12], [0.0, 1.28, 14.12], [0.0, 4.29, 16.55], [-2.93, 7.73, 16.55], [-1.46, 9.01, 17.75], [1.46, 3.0, 17.75], [0.0, 1.72, 18.94], [2.93, 4.29, 18.94], [-2.91, 7.21, 21.18], [0.27, 5.06, 22.0], [-4.36, 5.94, 22.37], [-1.47, 6.26, 22.71], [3.22, 4.56, 23.78], [0.07, 1.14, 23.73], [-0.0, 10.27, 6.85], [2.92, 7.78, 6.84], [-1.46, 3.01, 8.07], [1.46, 9.02, 8.06], [-0.0, 7.75, 9.27], [-2.93, 4.28, 9.28], [2.93, 7.29, 11.73], [0.0, 10.73, 11.73], [1.46, 6.01, 12.93], [4.39, 6.01, 12.93], [-2.93, 4.73, 14.12], [0.0, 7.29, 14.12], [0.0, 10.29, 16.55], [2.93, 7.73, 16.55], [-1.46, 3.0, 17.75], [1.46, 9.01, 17.75], [0.0, 7.73, 18.94], [-2.93, 4.29, 18.94], [2.98, 7.38, 21.47], [0.0, 10.73, 21.16], [1.7, 6.47, 23.29], [4.39, 5.94, 22.43], [-2.93, 4.67, 23.62], [-0.77, 7.81, 24.14], [-3.4, 3.66, 36.56], [3.62, 7.27, 36.5], [3.62, 7.27, 34.09], [-3.4, 3.66, 34.24], [-3.4, 3.66, 31.63], [3.62, 7.27, 31.63], [3.62, 7.25, 29.13], [-3.39, 3.64, 28.95], [-3.39, 3.63, 26.58], [3.5, 7.28, 26.73], [0.11, 2.46, 36.56], [-4.57, 6.07, 36.5], [-4.57, 6.07, 34.09], [0.11, 2.46, 34.24], [0.11, 2.46, 31.63], [-4.57, 6.07, 31.63], [-4.59, 6.06, 29.17], [0.1, 2.47, 28.92], [0.12, 2.51, 26.58], [-4.56, 5.98, 26.78], [1.28, 6.06, 36.56], [2.45, 3.66, 36.5], [2.45, 3.66, 34.09], [1.28, 6.06, 34.24], [1.28, 6.07, 31.63], [2.45, 3.66, 31.63], [2.45, 3.68, 29.13], [1.28, 6.08, 28.84], [1.27, 6.11, 26.45], [2.32, 3.52, 26.76], [-1.06, 10.87, 36.56], [0.11, 8.47, 36.5], [0.11, 8.47, 34.09], [-1.06, 10.87, 34.24], [-1.06, 10.87, 31.63], [0.11, 8.47, 31.63], [0.09, 8.46, 29.14], [-1.06, 10.87, 28.84], [-0.98, 10.89, 26.5], [0.28, 8.69, 26.8], [-2.23, 7.27, 36.56], [-1.06, 4.87, 36.5], [-1.06, 4.86, 34.09], [-2.23, 7.27, 34.24], [-2.23, 7.27, 31.63], [-1.06, 4.86, 31.63], [-1.05, 4.87, 29.14], [-2.26, 7.27, 28.91], [-2.36, 7.19, 26.56], [-0.96, 4.78, 26.73]], "largest_force_eV_per_A": 0.109}, "run_times": ["structure search with the learned potential PET-MAD and D3 (98 atoms): 135 s on 16 vCPUs (AMD EPYC).", "r²SCAN+rVV10 potentials and edges of a bulk crystal in our DFT code (6 atoms): 6 s on 16 vCPUs (AMD EPYC).", "HSE06 band edges of a bulk crystal in our DFT code (6 atoms): 11 s on 16 vCPUs (AMD EPYC).", "r²SCAN+rVV10 relaxation of a slab in our DFT code, 3 runs (50 to 98 atoms): 583 to 3,682 s each on 16 vCPUs (AMD EPYC, Intel Xeon).", "r²SCAN+rVV10 single point of a slab in our DFT code, 2 runs (50 to 98 atoms): 138 to 891 s each on 16 vCPUs (AMD EPYC).", "r²SCAN+rVV10 relaxation of a slab in our DFT code (48 atoms): 46 s on 16 vCPUs (Intel Xeon).", "r²SCAN+rVV10 single point of a slab in our DFT code (48 atoms): 51 s on 16 vCPUs (AMD EPYC)."]}